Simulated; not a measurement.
{"material": "F-43m ScPtSb(110) on F-43m InAs(110)", "family": "junctions of semiconductors and insulators", "design": {"substrate": "InAs", "film": "ScPtSb", "fit": 1}, "method": "One abrupt interface between two stoichiometric slabs in vacuum, at 0 K, with the film strained to the substrate. Indices are on the axes of each space group's standard setting. Each crystal was relaxed beforehand in r²SCAN+rVV10 in VASP. The learned potential PET-MAD ranked its faces and endings, and with D3 chose the arrangement, and but for magnetic metals and some other magnets set the film's thinning and inner displacements and each slab's far face, which DFT holds as they are. r²SCAN+rVV10 in our DFT code (PAW, 480 eV, dipole correction) relaxed up to 6 Å on each side of the interface, and the same atoms of each slab alone, for up to three pairs of endings. The values are those of the pair with the highest work of separation less the cost of its two cuts, which is the potential's less what the bare slabs gain in DFT. Band edges are those of the unstrained bulk crystals in HSE06, plus any spin–orbit shift from r²SCAN in VASP, lined up by the atoms' potentials in each slab's middle, and followed to the interface along any field there.", "check_against_measurements": {"summary": "The valence offsets were compared with published measurements on 103 pairs, whatever face was measured, and the conduction offsets on 40, many of them derived from measured gaps. They were 0.91 and 0.93 eV off (root mean square). Half of the valence offsets were within 0.38 eV, but 19 missed by over 1 eV, and the worst by 3.9 eV. Sorted afterwards, those with a face that is said to be made neutral by a partly filled plane, or with a warning of a field, did no better than predicting no change, and those with a gap of over 6 eV were about 1.2 eV off. The work and the dipole are unchecked. About a fifth of the library was added after this comparison: most of its magnets, ordered alloys and semimetals, every crystal of over 24 atoms, and those with Pr, Nd or a noble gas.", "properties": {"valence offset": {"bar": "missed, with a mean error in a change of 0.92 eV, against a bar of 0.35 and 1.76 for predicting no change", "least_change_taken_as_resolved": "0.95 eV"}, "conduction offset": {"bar": "missed, with a mean error in a change of 0.70 eV, against a bar of 0.35 and 1.42 for predicting no change", "least_change_taken_as_resolved": "0.95 eV"}}}, "known_limit": "Our DFT code often warns that a k-mesh, which is shifted off Γ, lacks the crystal's symmetry. For 107 bulk crystals with that warning, the HSE06 gaps were within 0.1 eV of VASP's. Its effect on the slabs is untested.", "warnings": ["Nothing tests how far the two crystals would react in time, or whether this interface could be grown. Other faces, endings or oxygen contents can give very different values."], "caution": "Some of these results are doubtful; see the notes after them.", "substrate": {"formula": "InAs", "space_group": "F-43m", "lattice_lengths_A": [6.088, 6.088, 6.088], "face": "(110)", "cells_in_the_ending": 1, "outer_planes_before_relaxing": "InAs, InAs at 2.2 Å", "on_the_relaxed_bare_face": "each element's outermost atom lies at a depth of 0.0 Å for As and 0.7 Å for In", "hse06_gap_eV": 0.29, "r2scan_rvv10_gap_without_spin_orbit_coupling_eV": 0.12, "spin_orbit_coupling_included": true, "bare_ionisation_energy_eV": 5.13, "bare_electron_affinity_eV": 4.84}, "film": {"formula": "ScPtSb", "space_group": "F-43m", "lattice_lengths_A": [6.338, 6.338, 6.338], "face": "(110)", "cells_in_the_ending": 1, "outer_planes_before_relaxing": "ScPtSb, ScPtSb at 2.2 Å", "on_the_relaxed_bare_face": "each element's outermost atom lies at a depth of 0.0 Å for Sb, 0.3 Å for Sc and 0.4 Å for Pt", "note": "The lattice lengths are the unstrained crystal's, and the bare levels the strained film's.", "hse06_gap_eV": 0.78, "r2scan_rvv10_gap_without_spin_orbit_coupling_eV": 0.75, "spin_orbit_coupling_included": true, "bare_ionisation_energy_eV": 3.94, "bare_electron_affinity_eV": 3.16}, "fit": "1 cell of ScPtSb(110) on 1 of InAs(110), with [1-10] along [1-10], in 26.2 Å² and 52 atoms; the film is strained by −4.0% and −4.0% in the plane and +3.4% along its normal", "values": {"valence_offset_eV": 1.23, "conduction_offset_eV": 1.72, "work_of_separation_J_per_m2": 1.69, "shortest_distance_across_A": 2.59, "interface_dipole_eV": 0.04, "alignment": "a broken gap (type III), with the lower conduction edge in InAs and the higher valence edge in ScPtSb"}, "standard_errors": {"valence_offset_eV": 0.2, "conduction_offset_eV": 0.2, "interface_dipole_eV": 0.2}, "definitions": {"valence_offset_eV": "The film's valence edge less the substrate's.", "conduction_offset_eV": "The film's conduction edge less the substrate's.", "work_of_separation_J_per_m2": "The energy to part the interface into two relaxed slabs, with the film still strained.", "shortest_distance_across_A": "The shortest distance between an atom of the substrate and one of the film.", "interface_dipole_eV": "How far joining raises the film's levels against the substrate's, from where a common vacuum level puts them.", "standard_errors": "Rough allowances for tied endings, a field in a slab, charge in r²SCAN's bands or a semimetal's gap on the k-mesh. They aren't statistical, and leave out the method's own error."}, "search": ["the learned potential PET-MAD, with D3's dispersion, relaxed 32 placings, and has a work of separation of 1.73 J/m² for this one", "InAs ends, before relaxing and in one cell of its face, in InAs, InAs at 2.2 Å", "ScPtSb ends, before relaxing and in one cell of its face, in ScPtSb, ScPtSb at 2.2 Å"], "other_endings": [], "bonding": "shortest distance across 2.59 Å (Pt–As, the film's atom first); contacts within 1.17 times their covalent radii and 0.7 Å of both atoms' shortest: Pt–As 3.8 per nm² at 2.59 Å, Sb–In 3.8 per nm² at 2.87 Å, Sc–In 3.8 per nm² at 2.93 Å, Sc–As 7.6 per nm² at 3.01 Å", "structure": {"cell_A": [[4.305, 0.0, 0.0], [0.0, 6.088, 0.0], [0.0, 0.0, 60.48]], "symbols": "In As In As In As In As In As In As In As In As In As In As In As Sc Pt Sb Sc Pt Sb Sc Pt Sb Sc Pt Sb Sc Pt Sb Sc Pt Sb Sc Pt Sb Sc Pt Sb Sc Pt Sb Sc Pt Sb", "substrate_atoms": 22, "positions_from_the_learned_potential_A": [[0.0, 0.43, 8.43], [2.16, 1.72, 7.7], [2.16, 3.03, 10.01], [0.01, 4.55, 10.13], [0.0, 0.02, 12.28], [2.16, 1.55, 12.22], [2.15, 3.04, 14.4], [0.0, 4.57, 14.4], [4.3, 6.09, 16.55], [2.15, 1.52, 16.55], [2.15, 3.04, 18.71], [4.3, 4.57, 18.71], [0.0, 0.0, 20.86], [2.15, 1.52, 20.86], [2.15, 3.04, 23.01], [0.0, 4.57, 23.01], [4.3, 0.04, 25.09], [2.15, 1.54, 25.21], [2.14, 3.03, 27.37], [4.29, 4.54, 27.22], [4.28, 6.07, 29.26], [2.14, 1.66, 29.64], [2.15, 4.62, 52.5], [4.3, 0.11, 52.4], [2.15, 1.7, 52.78], [4.3, 1.51, 50.26], [2.14, 3.05, 50.26], [4.3, 4.61, 50.25], [2.15, 4.54, 47.94], [4.3, 0.0, 47.94], [2.15, 1.58, 47.94], [4.3, 1.5, 45.63], [2.15, 3.05, 45.63], [4.3, 4.62, 45.63], [2.15, 4.54, 43.31], [4.3, 0.0, 43.31], [2.15, 1.58, 43.31], [4.3, 1.5, 40.99], [2.15, 3.05, 40.99], [4.3, 4.62, 40.99], [2.15, 4.54, 38.68], [4.3, 0.0, 38.68], [2.15, 1.58, 38.68], [4.3, 1.5, 36.38], [2.14, 3.05, 36.38], [4.3, 4.62, 36.37], [2.15, 4.55, 34.06], [4.3, 0.01, 34.07], [2.15, 1.58, 34.08], [4.3, 1.51, 31.78], [2.15, 3.04, 31.81], [4.3, 4.61, 31.76]], "relaxed_positions_A": [[0.0, 0.43, 8.43], [2.16, 1.72, 7.7], [2.16, 3.03, 10.01], [0.01, 4.55, 10.13], [0.0, 0.02, 12.28], [2.16, 1.55, 12.22], [2.15, 3.04, 14.4], [0.0, 4.57, 14.4], [4.3, 6.09, 16.55], [2.15, 1.52, 16.55], [2.15, 3.04, 18.71], [4.3, 4.57, 18.71], [0.0, 0.0, 20.86], [2.15, 1.52, 20.86], [2.15, 3.04, 23.01], [0.0, 4.57, 23.01], [4.3, 0.03, 25.12], [2.15, 1.55, 25.19], [2.15, 3.0, 27.42], [4.3, 4.52, 27.22], [4.3, 6.04, 29.29], [2.15, 1.65, 29.67], [2.15, 4.65, 52.52], [4.3, 0.14, 52.42], [2.15, 1.72, 52.8], [4.3, 1.54, 50.28], [2.15, 3.08, 50.28], [4.3, 4.63, 50.27], [2.15, 4.56, 47.97], [4.3, 0.03, 47.97], [2.15, 1.6, 47.97], [4.3, 1.52, 45.65], [2.15, 3.07, 45.65], [4.3, 4.64, 45.65], [2.15, 4.56, 43.33], [4.3, 0.03, 43.33], [2.15, 1.6, 43.33], [4.3, 1.52, 41.02], [2.15, 3.07, 41.02], [4.3, 4.64, 41.02], [2.15, 4.56, 38.7], [4.3, 0.03, 38.7], [2.15, 1.6, 38.7], [4.3, 1.52, 36.39], [2.15, 3.07, 36.39], [4.3, 4.64, 36.39], [2.15, 4.57, 34.07], [4.3, 0.04, 34.08], [2.15, 1.58, 34.11], [4.3, 1.51, 31.78], [2.15, 3.03, 31.86], [4.3, 4.61, 31.77]], "largest_force_eV_per_A": 0.015}, "notes_on_the_results": {"warnings": ["r²SCAN all but closes InAs's gap, so its edges are less sure.", "In the slab of ScPtSb, the elements' potentials have shifted from the bulk's by amounts that differ by 0.34 eV, and their mean places its edges.", "Alone, the slab of ScPtSb has states deep in its gap, as a face that isn't fully reconstructed does. Its bare levels, the dipole and the work may therefore be far from a real surface's, and so may the line-up where the crystals hardly bond.", "In r²SCAN's narrower gaps the two crystals' bands overlap, so charge that passes between them may make the offsets too small."]}, "run_times": ["structure search with the learned potential PET-MAD and D3 (52 atoms): 82 s on 16 vCPUs (AMD EPYC).", "r²SCAN+rVV10 potentials and edges of a bulk crystal in our DFT code, 2 runs (2 to 3 atoms): 4 to 5 s each on 16 vCPUs (AMD EPYC).", "HSE06 band edges of a bulk crystal in our DFT code, 2 runs (2 to 3 atoms): 6 to 10 s each on 16 vCPUs (AMD EPYC).", "r²SCAN+rVV10 relaxation of a slab in our DFT code, 3 runs (22 to 52 atoms): 26 to 182 s each on 16 vCPUs (AMD EPYC, Intel Xeon).", "r²SCAN+rVV10 single point of a slab in our DFT code, 3 runs (22 to 52 atoms): 18 to 49 s each on 16 vCPUs (AMD EPYC)."]}